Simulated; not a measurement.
{"formula": "Sr6CuRu2O12", "space_group": "C2/m", "property": "effective masses", "method": {"name": "r²SCAN without spin–orbit coupling or phonons, as the bare bands' conductivity masses, averaged over each edge's carriers at 300 K", "program": "The DFT code and BoltzTraP2 26.3.1", "known_error": "We have no test on magnets or on bands as narrow as its electrons' and holes', whose masses depend strongly on the functional, and whose real carriers often hop as small polarons."}, "notes": ["A carrier's mass is the harmonic mean over directions.", "The distance to the next band is the least at one k-point, among the states within 0.1 eV of the edge.", "The moments are held in their order, which a real crystal may have lost at 300 K. Another order, even of nearly the same energy, can halve or double a heavy mass.", "Values are capped at 50 mₑ. A heavier mass is only rough, and the interpolation's noise can make it far too light.", "The calculated cell is nearly 6 copies of a smaller one. That folds the bands, so the next band can be the same one, brought from another wavevector.", "The remaining notes are on the crystal's structure and ground state.", "r²SCAN can choose the wrong magnetic order, or give one to a crystal that really has none."], "caution": "Some of these results are doubtful; see the notes after them.", "structure": {"cell": {"a": 16.701, "b": 5.567, "c": 6.819, "beta": 114.04}, "sites": [["Sr", "4i", 0.113, 0, 0.709], ["Sr", "4i", 0.2083, 0, 0.2877], ["Sr", "4i", 0.4522, 0, 0.7166], ["Cu", "2a", 0, 0, 0], ["Ru", "4i", 0.3334, 0, 0.0013], ["O", "4e", 0.25, 0.25, 0], ["O", "4i", 0.0536, 0, 0.3208], ["O", "4i", 0.2791, 0, 0.6807], ["O", "4i", 0.3854, 0, 0.3205], ["O", "8j", 0.0873, 0.2601, -0.0005]], "relaxed_in": "r²SCAN", "starting_structure": "a guess, made by putting other elements into another crystal's structure, and relaxing or resizing it with learned potentials"}, "values": {"electron_mass_mₑ": 39, "electron_masses_by_direction_mₑ": {"along b": 22, "at 24° from [101]": 37, "at 24° from c": "over 50"}, "electron_density_of_states_mass_mₑ": 26, "effective_density_of_conduction_states_at_300_K_per_cm3": 3.4e+21, "distance_to_the_next_conduction_band_of_its_spin_eV": 0.0, "hole_mass_mₑ": 4.3, "hole_masses_by_direction_mₑ": {"along b": 1.8, "along a": 6.9, "normal to the ab plane": "over 50"}, "hole_density_of_states_mass_mₑ": 7.0, "effective_density_of_valence_states_at_300_K_per_cm3": 4.6e+20, "distance_to_the_next_valence_band_of_its_spin_eV": 0.47}, "ground_state": {"method": "r²SCAN", "program": "dft", "energy_above_hull_meV_per_atom": 0, "magnetic_order": "antiferromagnetic"}, "notes_on_the_results": {"notes": ["Electrons: 21.7 mₑ along b, 36.6 at 24° from [101] and 350 at 24° from c, with a harmonic mean of 39.3. Their density-of-states mass, with all bands and valleys, is 26.4 mₑ. At the edge's own wavevector, the next band of its spin lies 0.03 eV higher. Among the states within 0.1 eV of the edge, that vertical distance falls to zero.", "Holes: 1.81 mₑ along b, 6.87 along a and 9000 normal to the ab plane, with a harmonic mean of 4.30. Their density-of-states mass, with all bands and valleys, is 6.97 mₑ. At the edge's own wavevector, the next band of its spin lies 0.54 eV lower. Among the states within 0.1 eV of the edge, that vertical distance falls to about 0.47 eV.", "The gap of these bands, 0.93 eV, is well under HSE06's, 2.48, but HSE06 can overstate the gaps of such compounds, so either may be the nearer.", "The remaining notes are on the crystal's structure and ground state.", "Without a U, the gap in r²SCAN of a compound with moments on an open d shell can be several times too narrow.", "The ground state leaves out spin–orbit coupling, which is strong on Ru, and can change or remove the moments, and with them the order and any gap."]}, "run_times": {"this_property": ["r²SCAN single point with band energies, 8 runs (42 atoms, 80 k-points, spin-polarised): from 35 s (bands at 1 k-point) to 3.5 min (bands at 218 k-points) on 16 vCPUs (AMD EPYC), summing to 19 min.", "BoltzTraP2, band interpolation and Boltzmann transport (42 atoms, 18 bands, 467 irreducible k-points): 7 s on 4 vCPUs (AMD EPYC).", "Together these used 5.0 vCPU-hours."]}}